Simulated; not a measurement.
{"material": "Fm-3m K₂S(110) on Fm-3m MgO(100)", "family": "junctions of semiconductors and insulators", "design": {"substrate": "MgO", "film": "K2S", "fit": 1}, "method": "One abrupt interface between two stoichiometric slabs in vacuum, at 0 K, with the film strained to the substrate. Indices are on the axes of each space group's standard setting. Each crystal was relaxed beforehand in r²SCAN+rVV10 in VASP. The learned potential PET-MAD ranked its faces and endings, and with D3 chose the arrangement, and but for magnetic metals and some other magnets set the film's thinning and inner displacements and each slab's far face, which DFT holds as they are. r²SCAN+rVV10 in our DFT code (PAW, 480 eV, dipole correction) relaxed up to 6 Å on each side of the interface, and the same atoms of each slab alone, for up to three pairs of endings. The values are those of the pair with the highest work of separation less the cost of its two cuts, which is the potential's less what the bare slabs gain in DFT. Band edges are those of the unstrained bulk crystals in HSE06, plus any spin–orbit shift from r²SCAN in VASP, lined up by the atoms' potentials in each slab's middle, and followed to the interface along any field there.", "check_against_measurements": {"summary": "The valence offsets were compared with published measurements on 103 pairs, whatever face was measured, and the conduction offsets on 40, many of them derived from measured gaps. They were 0.91 and 0.93 eV off (root mean square). Half of the valence offsets were within 0.38 eV, but 19 missed by over 1 eV, and the worst by 3.9 eV. Sorted afterwards, those with a face that is said to be made neutral by a partly filled plane, or with a warning of a field, did no better than predicting no change, and those with a gap of over 6 eV were about 1.2 eV off. The work and the dipole are unchecked. About a fifth of the library was added after this comparison: most of its magnets, ordered alloys and semimetals, every crystal of over 24 atoms, and those with Pr, Nd or a noble gas.", "properties": {"valence offset": {"bar": "missed, with a mean error in a change of 0.92 eV, against a bar of 0.35 and 1.76 for predicting no change", "least_change_taken_as_resolved": "0.95 eV"}, "conduction offset": {"bar": "missed, with a mean error in a change of 0.70 eV, against a bar of 0.35 and 1.42 for predicting no change", "least_change_taken_as_resolved": "0.95 eV"}}}, "known_limit": "Our DFT code often warns that a k-mesh, which is shifted off Γ, lacks the crystal's symmetry. For 107 bulk crystals with that warning, the HSE06 gaps were within 0.1 eV of VASP's. Its effect on the slabs is untested.", "warnings": ["Nothing tests how far the two crystals would react in time, or whether this interface could be grown. Other faces, endings or oxygen contents can give very different values."], "substrate": {"formula": "MgO", "space_group": "Fm-3m", "lattice_lengths_A": [4.185, 4.185, 4.185], "face": "(100)", "cells_in_the_ending": 1, "outer_planes_before_relaxing": "MgO, MgO at 2.1 Å", "on_the_relaxed_bare_face": "each element's outermost atom lies at a depth of 0.0 Å for O and 0.0 Å for Mg", "hse06_gap_eV": 6.69, "r2scan_rvv10_gap_without_spin_orbit_coupling_eV": 5.78, "spin_orbit_coupling_included": false, "bare_ionisation_energy_eV": 6.3, "bare_electron_affinity_eV": -0.39}, "film": {"formula": "K2S", "space_group": "Fm-3m", "lattice_lengths_A": [7.365, 7.365, 7.365], "face": "(110)", "cells_in_the_ending": 1, "outer_planes_before_relaxing": "K₂S, K₂S at 2.6 Å", "on_the_relaxed_bare_face": "each element's outermost atom lies at a depth of 0.0 Å for K and 0.2 Å for S", "note": "The lattice lengths are the unstrained crystal's, and the bare levels the strained film's.", "hse06_gap_eV": 3.36, "r2scan_rvv10_gap_without_spin_orbit_coupling_eV": 2.68, "spin_orbit_coupling_included": false, "bare_ionisation_energy_eV": 4.6, "bare_electron_affinity_eV": 1.25}, "fit": "2 cells of K₂S(110) on 9 of MgO(100), with [1-12] along [011], in 78.8 Å² and 204 atoms; the film is strained by +4.4% and −1.6% in the plane and −1.0% along its normal", "values": {"valence_offset_eV": 1.21, "conduction_offset_eV": -2.13, "work_of_separation_J_per_m2": 0.36, "shortest_distance_across_A": 2.74, "interface_dipole_eV": -0.49, "alignment": "straddling (type I), with the lower conduction edge in K₂S and the higher valence edge in K₂S"}, "standard_errors": {}, "definitions": {"valence_offset_eV": "The film's valence edge less the substrate's.", "conduction_offset_eV": "The film's conduction edge less the substrate's.", "work_of_separation_J_per_m2": "The energy to part the interface into two relaxed slabs, with the film still strained.", "shortest_distance_across_A": "The shortest distance between an atom of the substrate and one of the film.", "interface_dipole_eV": "How far joining raises the film's levels against the substrate's, from where a common vacuum level puts them."}, "search": ["the learned potential PET-MAD, with D3's dispersion, relaxed 32 placings, and has a work of separation of 0.46 J/m² for this one", "MgO ends, before relaxing and in one cell of its face, in MgO, MgO at 2.1 Å", "K₂S ends, before relaxing and in one cell of its face, in K₂S, K₂S at 2.6 Å"], "other_endings": [], "bonding": "shortest distance across 2.74 Å (S–Mg, the film's atom first); contacts within 1.17 times their covalent radii and 0.7 Å of both atoms' shortest: S–Mg 2.5 per nm² at 2.74 Å, K–Mg 7.6 per nm² at 3.07–3.49 Å", "structure": {"cell_A": [[-8.877, 0.0, 0.0], [-2.959, -8.877, 0.0], [0.0, 0.0, 50.4]], "symbols": "Mg O Mg O Mg O Mg O Mg O Mg O Mg O Mg O Mg O Mg O Mg O Mg O Mg O Mg O Mg O Mg O Mg O Mg O Mg O Mg O Mg O Mg O Mg O Mg O Mg O Mg O Mg O Mg O Mg O Mg O Mg O Mg O Mg O Mg O Mg O Mg O Mg O Mg O Mg O Mg O Mg O Mg O Mg O Mg O Mg O Mg O Mg O Mg O Mg O Mg O Mg O Mg O Mg O Mg O Mg O Mg O Mg O Mg O Mg O Mg O Mg O Mg O Mg O Mg O Mg O Mg O Mg O Mg O Mg O Mg O Mg O Mg O Mg O Mg O Mg O Mg O Mg O Mg O Mg O Mg O Mg O K K S K K S K K S K K S K K S K K S K K S K K S K K S K K S K K S K K S K K S K K S", "substrate_atoms": 162, "positions_from_the_learned_potential_A": [[-8.88, -5.92, 7.7], [-7.4, -4.44, 7.68], [-7.4, -4.44, 9.79], [-8.88, -5.92, 9.8], [-5.92, -2.96, 11.88], [-7.4, -4.44, 11.9], [-7.4, -4.44, 13.98], [-8.88, -2.96, 13.98], [-8.88, -5.92, 16.07], [-7.4, -4.44, 16.07], [-7.4, -4.44, 18.17], [-5.92, -5.92, 18.17], [-8.88, -5.92, 20.26], [-7.4, -4.44, 20.25], [-7.4, -4.44, 22.34], [-8.87, -5.91, 22.33], [-8.87, -5.95, 24.38], [-7.4, -4.43, 24.53], [-8.88, -2.96, 7.7], [-7.4, -1.48, 7.68], [-7.4, -1.48, 9.79], [-8.88, -2.96, 9.8], [-5.92, -0.0, 11.88], [-7.4, -1.48, 11.9], [-7.4, -1.48, 13.98], [-8.88, -0.0, 13.98], [-8.88, -2.96, 16.07], [-7.4, -1.48, 16.07], [-7.4, -1.48, 18.17], [-5.92, -2.96, 18.17], [-8.88, -2.95, 20.26], [-7.4, -1.48, 20.25], [-7.37, -1.45, 22.37], [-8.87, -2.95, 22.35], [-8.89, -2.94, 24.42], [-7.39, -1.5, 24.51], [-5.92, -5.92, 7.7], [-4.44, -4.44, 7.68], [-4.44, -4.44, 9.79], [-5.92, -5.92, 9.8], [-2.96, -2.96, 11.88], [-4.44, -4.44, 11.9], [-4.44, -4.44, 13.98], [-5.92, -2.96, 13.98], [-5.92, -5.92, 16.07], [-4.44, -4.44, 16.07], [-4.44, -4.44, 18.17], [-2.96, -5.92, 18.17], [-5.92, -5.92, 20.26], [-4.44, -4.44, 20.25], [-4.42, -4.42, 22.35], [-5.92, -5.92, 22.34], [-5.91, -5.92, 24.43], [-4.46, -4.46, 24.43], [-5.92, -2.96, 7.7], [-4.44, -1.48, 7.68], [-4.44, -1.48, 9.79], [-5.92, -2.96, 9.8], [-2.96, -0.0, 11.88], [-4.44, -1.48, 11.9], [-4.44, -1.48, 13.98], [-5.92, -0.0, 13.98], [-5.92, -2.96, 16.07], [-4.44, -1.48, 16.07], [-4.44, -1.48, 18.17], [-2.96, -2.96, 18.17], [-5.92, -2.95, 20.26], [-4.44, -1.48, 20.25], [-4.44, -1.48, 22.4], [-5.92, -2.96, 22.34], [-5.9, -2.96, 24.37], [-4.43, -1.48, 24.57], [-5.92, -0.0, 7.7], [-7.4, -7.4, 7.68], [-7.4, -7.4, 9.79], [-5.92, -0.0, 9.8], [-5.92, -5.92, 11.88], [-7.4, -7.4, 11.9], [-7.4, -7.4, 13.98], [-8.88, -5.92, 13.98], [-5.92, -0.0, 16.07], [-7.4, -7.4, 16.07], [-7.4, -7.4, 18.17], [-2.96, -0.0, 18.17], [-5.91, -0.0, 20.26], [-7.39, -7.4, 20.25], [-7.41, -7.42, 22.36], [-5.91, -0.01, 22.32], [-8.88, -8.82, 24.83], [-7.37, -7.38, 24.43], [-2.96, -5.92, 7.7], [-1.48, -4.44, 7.68], [-1.48, -4.44, 9.79], [-2.96, -5.92, 9.8], [-8.88, -2.96, 11.88], [-1.48, -4.44, 11.9], [-1.48, -4.44, 13.98], [-2.96, -2.96, 13.98], [-2.96, -5.92, 16.07], [-1.48, -4.44, 16.07], [-1.48, -4.44, 18.17], [-8.88, -5.92, 18.17], [-2.96, -5.92, 20.26], [-10.35, -4.44, 20.25], [-1.49, -4.42, 22.37], [-2.96, -5.92, 22.33], [-2.96, -5.88, 24.38], [-10.31, -4.46, 24.46], [-2.96, -2.96, 7.7], [-1.48, -1.48, 7.68], [-1.48, -1.48, 9.79], [-2.96, -2.96, 9.8], [-0.0, -0.0, 11.88], [-1.48, -1.48, 11.9], [-1.48, -1.48, 13.98], [-2.96, -0.0, 13.98], [-2.96, -2.96, 16.07], [-1.48, -1.48, 16.07], [-1.48, -1.48, 18.17], [-8.88, -2.96, 18.17], [-2.96, -2.96, 20.26], [-1.48, -1.48, 20.25], [-1.5, -1.51, 22.37], [-2.96, -2.95, 22.33], [-2.96, -3.01, 24.83], [-1.48, -1.46, 24.51], [-2.96, -0.0, 7.7], [-4.44, -7.4, 7.68], [-4.44, -7.4, 9.79], [-2.96, -0.0, 9.8], [-2.96, -5.92, 11.88], [-4.44, -7.4, 11.9], [-4.44, -7.4, 13.98], [-5.92, -5.92, 13.98], [-2.96, -0.0, 16.07], [-4.44, -7.4, 16.07], [-4.44, -7.4, 18.17], [-0.0, -0.0, 18.17], [-2.96, -0.01, 20.26], [-4.44, -7.4, 20.25], [-4.43, -7.4, 22.34], [-2.95, -0.0, 22.34], [-2.97, -0.0, 24.36], [-4.43, -7.4, 24.53], [-0.0, -0.0, 7.7], [-10.36, -7.4, 7.68], [-10.36, -7.4, 9.79], [-0.0, -0.0, 9.8], [-8.88, -5.92, 11.88], [-10.36, -7.4, 11.9], [-10.36, -7.4, 13.98], [-2.96, -5.92, 13.98], [0.0, 0.0, 16.07], [-10.36, -7.4, 16.07], [-10.36, -7.4, 18.17], [-8.88, -8.88, 18.17], [-8.88, -0.01, 20.27], [-10.36, -7.4, 20.25], [-10.34, -7.42, 22.36], [-0.01, -0.01, 22.35], [-8.86, -0.01, 24.42], [-10.4, -7.37, 24.45], [-2.91, -6.9, 42.72], [-3.1, -0.51, 42.72], [-3.0, -3.71, 42.57], [-7.43, -6.99, 40.13], [-4.5, -4.86, 40.13], [-4.49, -8.14, 40.25], [-3.01, -7.0, 37.61], [-3.01, -0.4, 37.61], [-3.01, -3.7, 37.61], [-7.45, -7.0, 35.03], [-4.49, -4.84, 35.03], [-4.49, -8.14, 35.04], [-3.01, -7.0, 32.46], [-3.01, -0.4, 32.46], [-3.01, -3.7, 32.46], [-7.44, -7.0, 29.91], [-4.49, -4.84, 29.92], [-4.47, -8.11, 29.86], [-2.92, -6.96, 27.43], [-3.04, -0.48, 27.47], [-2.98, -3.6, 27.43], [-5.87, -2.46, 42.72], [-9.02, -4.95, 42.72], [-8.92, -8.15, 42.57], [-1.51, -2.55, 40.13], [-7.46, -0.42, 40.13], [-7.45, -3.7, 40.25], [-5.97, -2.56, 37.61], [-8.92, -4.84, 37.61], [-8.93, -8.14, 37.61], [-1.53, -2.56, 35.03], [-7.44, -0.4, 35.03], [-7.45, -3.7, 35.04], [-5.97, -2.56, 32.46], [-8.92, -4.84, 32.46], [-8.93, -8.14, 32.46], [-1.5, -2.53, 29.97], [-7.47, -0.44, 29.97], [-7.46, -3.73, 29.86], [-5.93, -2.48, 27.48], [-9.0, -4.87, 27.41], [-8.93, -8.25, 27.42]], "relaxed_positions_A": [[-8.88, -5.92, 7.7], [-7.4, -4.44, 7.68], [-7.4, -4.44, 9.79], [-8.88, -5.92, 9.8], [-5.92, -2.96, 11.88], [-7.4, -4.44, 11.9], [-7.4, -4.44, 13.98], [-8.88, -2.96, 13.98], [-8.88, -5.92, 16.07], [-7.4, -4.44, 16.07], [-7.4, -4.44, 18.17], [-5.92, -5.92, 18.17], [-8.88, -5.92, 20.26], [-7.4, -4.44, 20.27], [-7.4, -4.44, 22.35], [-8.87, -5.91, 22.35], [-8.87, -5.96, 24.39], [-7.41, -4.43, 24.58], [-8.88, -2.96, 7.7], [-7.4, -1.48, 7.68], [-7.4, -1.48, 9.79], [-8.88, -2.96, 9.8], [-5.92, -0.0, 11.88], [-7.4, -1.48, 11.9], [-7.4, -1.48, 13.98], [-8.88, 0.0, 13.98], [-8.88, -2.96, 16.07], [-7.4, -1.48, 16.07], [-7.4, -1.48, 18.17], [-5.92, -2.96, 18.17], [-8.88, -2.95, 20.27], [-7.4, -1.48, 20.27], [-7.38, -1.45, 22.38], [-8.87, -2.95, 22.38], [-8.89, -2.95, 24.43], [-7.4, -1.5, 24.54], [-5.92, -5.92, 7.7], [-4.44, -4.44, 7.68], [-4.44, -4.44, 9.79], [-5.92, -5.92, 9.8], [-2.96, -2.96, 11.88], [-4.44, -4.44, 11.9], [-4.44, -4.44, 13.98], [-5.92, -2.96, 13.98], [-5.92, -5.92, 16.07], [-4.44, -4.44, 16.07], [-4.44, -4.44, 18.17], [-2.96, -5.92, 18.17], [-5.92, -5.92, 20.26], [-4.44, -4.44, 20.27], [-4.42, -4.42, 22.36], [-5.92, -5.92, 22.36], [-5.92, -5.92, 24.44], [-4.47, -4.45, 24.44], [-5.92, -2.96, 7.7], [-4.44, -1.48, 7.68], [-4.44, -1.48, 9.79], [-5.92, -2.96, 9.8], [-2.96, -0.0, 11.88], [-4.44, -1.48, 11.9], [-4.44, -1.48, 13.98], [-5.92, 0.0, 13.98], [-5.92, -2.96, 16.07], [-4.44, -1.48, 16.07], [-4.44, -1.48, 18.17], [-2.96, -2.96, 18.17], [-5.92, -2.95, 20.26], [-4.44, -1.48, 20.27], [-4.44, -1.48, 22.41], [-5.93, -2.96, 22.36], [-5.9, -2.96, 24.37], [-4.44, -1.48, 24.6], [-5.92, -0.0, 7.7], [-7.4, -7.4, 7.68], [-7.4, -7.4, 9.79], [-5.92, -0.0, 9.8], [-5.92, -5.92, 11.88], [-7.4, -7.4, 11.9], [-7.4, -7.4, 13.98], [-8.88, -5.92, 13.98], [-5.92, 0.0, 16.07], [-7.4, -7.4, 16.07], [-7.4, -7.4, 18.17], [-2.96, 0.0, 18.17], [-5.92, -0.0, 20.27], [-7.4, -7.4, 20.27], [-7.42, -7.42, 22.37], [-5.92, -0.01, 22.37], [-8.88, -8.82, 24.8], [-7.37, -7.38, 24.45], [-2.96, -5.92, 7.7], [-1.48, -4.44, 7.68], [-1.48, -4.44, 9.79], [-2.96, -5.92, 9.8], [-8.88, -2.96, 11.88], [-1.48, -4.44, 11.9], [-1.48, -4.44, 13.98], [-2.96, -2.96, 13.98], [-2.96, -5.92, 16.07], [-1.48, -4.44, 16.07], [-1.48, -4.44, 18.17], [-8.88, -5.92, 18.17], [-2.96, -5.92, 20.26], [-10.35, -4.44, 20.27], [-1.49, -4.42, 22.38], [-2.96, -5.92, 22.35], [-2.96, -5.88, 24.38], [-10.31, -4.46, 24.49], [-2.96, -2.96, 7.7], [-1.48, -1.48, 7.68], [-1.48, -1.48, 9.79], [-2.96, -2.96, 9.8], [-0.0, -0.0, 11.88], [-1.48, -1.48, 11.9], [-1.48, -1.48, 13.98], [-2.96, 0.0, 13.98], [-2.96, -2.96, 16.07], [-1.48, -1.48, 16.07], [-1.48, -1.48, 18.17], [-8.88, -2.96, 18.17], [-2.96, -2.95, 20.27], [-1.48, -1.48, 20.27], [-1.5, -1.51, 22.38], [-2.96, -2.95, 22.37], [-2.96, -3.01, 24.8], [-1.48, -1.46, 24.55], [-2.96, -0.0, 7.7], [-4.44, -7.4, 7.68], [-4.44, -7.4, 9.79], [-2.96, -0.0, 9.8], [-2.96, -5.92, 11.88], [-4.44, -7.4, 11.9], [-4.44, -7.4, 13.98], [-5.92, -5.92, 13.98], [-2.96, 0.0, 16.07], [-4.44, -7.4, 16.07], [-4.44, -7.4, 18.17], [0.0, 0.0, 18.17], [-2.96, -0.01, 20.26], [-4.44, -7.4, 20.27], [-4.44, -7.39, 22.35], [-2.95, -0.0, 22.36], [-2.97, 0.0, 24.37], [-4.43, -7.4, 24.58], [-0.0, -0.0, 7.7], [-10.36, -7.4, 7.68], [-10.36, -7.4, 9.79], [-0.0, -0.0, 9.8], [-8.88, -5.92, 11.88], [-10.36, -7.4, 11.9], [-10.36, -7.4, 13.98], [-2.96, -5.92, 13.98], [0.0, 0.0, 16.07], [-10.36, -7.4, 16.07], [-10.36, -7.4, 18.17], [-8.88, -8.88, 18.17], [-8.88, -0.0, 20.27], [-10.36, -7.4, 20.27], [-10.34, -7.42, 22.38], [-0.01, -0.01, 22.38], [-8.86, -0.01, 24.43], [-10.4, -7.37, 24.48], [-2.91, -6.9, 42.76], [-3.1, -0.51, 42.75], [-3.01, -3.71, 42.6], [-7.43, -6.99, 40.17], [-4.5, -4.86, 40.16], [-4.49, -8.14, 40.28], [-3.01, -7.0, 37.65], [-3.01, -0.4, 37.65], [-3.01, -3.7, 37.65], [-7.45, -7.0, 35.07], [-4.49, -4.84, 35.07], [-4.49, -8.14, 35.07], [-3.01, -7.0, 32.49], [-3.01, -0.4, 32.49], [-3.01, -3.7, 32.5], [-7.45, -7.0, 29.92], [-4.49, -4.84, 29.92], [-4.48, -8.12, 29.9], [-2.95, -6.99, 27.35], [-3.04, -0.5, 27.4], [-2.99, -3.62, 27.47], [-5.87, -2.46, 42.76], [-9.02, -4.95, 42.75], [-8.92, -8.15, 42.6], [-1.51, -2.55, 40.17], [-7.46, -0.42, 40.16], [-7.45, -3.7, 40.28], [-5.97, -2.56, 37.65], [-8.92, -4.84, 37.65], [-8.93, -8.14, 37.65], [-1.53, -2.56, 35.07], [-7.44, -0.4, 35.07], [-7.45, -3.7, 35.07], [-5.97, -2.56, 32.49], [-8.92, -4.84, 32.49], [-8.93, -8.14, 32.5], [-1.51, -2.53, 29.97], [-7.47, -0.44, 29.97], [-7.46, -3.72, 29.9], [-5.95, -2.48, 27.4], [-9.0, -4.86, 27.35], [-8.93, -8.23, 27.47]], "largest_force_eV_per_A": 0.05}, "run_times": ["structure search with the learned potential PET-MAD and D3 (204 atoms): 219 s on 16 vCPUs (AMD EPYC).", "r²SCAN+rVV10 potentials and edges of a bulk crystal in our DFT code, 2 runs (2 to 3 atoms): 6 to 11 s each on 16 vCPUs (AMD EPYC, Intel Xeon).", "HSE06 band edges of a bulk crystal in our DFT code, 2 runs (2 to 3 atoms): 4 to 8 s each on 16 vCPUs (AMD EPYC).", "r²SCAN+rVV10 relaxation of a slab in our DFT code, 3 runs (42 to 204 atoms): 28 to 477 s each on 16 vCPUs (Intel Xeon).", "r²SCAN+rVV10 single point of a slab in our DFT code, 3 runs (42 to 204 atoms): 63 to 331 s each on 16 vCPUs (AMD EPYC, Intel Xeon)."]}